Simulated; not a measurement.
{"formula": "RaSr3Zr4O12", "space_group": "Amm2", "property": "Bader charges", "method": {"name": "r²SCAN, with Bader's analysis of the density", "program": "our DFT code", "known_error": "In our tests on over 100 crystals, our DFT code's and VASP's mean charges of an element differed by 0.01 e in the median, and by about 0.3 e at most, in perchlorates, where our DFT code's match a calculation with all the electrons."}, "notes": ["A Bader charge is not an oxidation state: in a salt it's usually smaller, and in an alloy it also counts how the atoms share the space.", "Our own script averages the atoms' charges, and gives any maximum of the density on a bond between two like atoms of a non-metal or metalloid to those atoms.", "The values leave out spin–orbit coupling.", "The remaining notes are on the crystal's structure and ground state.", "Nearly all the compounds of Ra from which the hull is built are copies of like elements' compounds, so a missing competing phase is likelier than usual.", "The gap in r²SCAN is typically 20 to 30% too narrow, by our tests."], "structure": {"cell": {"a": 8.281, "b": 8.265, "c": 8.351}, "sites": [["Ra", "2a", 0, 0, 0], ["Sr", "2a", 0, 0, 0.4975], ["Sr", "2b", 0.5, 0, 0.0094], ["Sr", "2b", 0.5, 0, 0.5142], ["Zr", "8f", 0.2545, 0.2489, 0.7553], ["O", "4c", 0.21, 0, 0.7214], ["O", "4c", 0.295, 0, 0.2752], ["O", "4d", 0, 0.2137, 0.2694], ["O", "4e", 0.5, 0.198, 0.7552], ["O", "8f", 0.2632, 0.2266, 0.0055]], "relaxed_in": "r²SCAN", "starting_structure": "a guess, made by putting other elements into another crystal's structure, with its cell estimated from like compounds, by learned potentials and a fit to DFT's volumes"}, "values": {"mean_charges_e": {"Ra": 1.58, "Sr": 1.63, "Zr": 2.64, "O": -1.42}, "mean_basin_volumes_Å3": {"Ra": 24.1, "Sr": 16.9, "Zr": 9.9, "O": 14.3}}, "ground_state": {"method": "r²SCAN", "program": "our DFT code", "energy_above_hull_meV_per_atom": 18, "magnetic_order": "none"}, "notes_on_the_results": {"notes": ["The remaining notes are on the crystal's structure and ground state.", "The crystal's relaxation began in space group Pm with 20 atoms in the primitive cell, and ended within 0.03 Å of the higher symmetry of space group Amm2."]}, "run_times": {"this_property": ["Our DFT code, r²SCAN single point with Bader charges (20 atoms, 150 k-points): 37 s on 16 vCPUs (Intel Xeon)."]}}